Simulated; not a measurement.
{"property": "segregation of a dopant, solute or vacancy to a planar fault", "host": "ZnO", "host_structure": "wurtzite", "fault": "I2 stacking fault on (0 0 0 1)", "guest": "Ga on a site of Zn, at a charge of +1", "series": ["Guests on sites of Zn at the I2 stacking fault on (0 0 0 1) in wurtzite ZnO"], "definition": "A segregation energy is that of the cell with the guest at a site, less that with it at the reference, 12.7 Å from the fault's middle. A negative one means that the fault binds the guest. The cell has a uniform background of opposite charge, and no free carriers. The record is for this charge alone, which needn't be the stable one. The fault is polar: in r²SCAN an electron's potential energy steps by −0.168 eV across it, as the height rises towards the cation face. So a positive guest lies 0.168 eV higher anywhere above the fault, until free carriers screen the step. Its energies are shifted to count from the crystal on the other side, with the repeated cell's own field taken out. Every method takes r²SCAN's step, so they agree more than they otherwise would.", "method": "r²SCAN, with plane waves and PAW, in a fixed periodic cell of 240 sites, in which the faults lie 26 Å apart and the guest 11.2 Å from its images. The learned potential PET-MAD, which knows no charge, relaxed 24 starts, with the guest or its neighbours pushed off each site. r²SCAN relaxed every atom, from each ideal site, shaken and without symmetry. The plane waves faded out smoothly about a cutoff of 540 eV, with Gaussian smearing of 0.01 eV, and energies are taken to zero width. The k-mesh was 2×2×1, shifted off Γ. The DFT code's search for lower electronic states ran on each final structure, and included magnetic ones. HSE06 and PBEsol repeated the main sites as single points on r²SCAN's structures, at 510 and 510 eV. The structures were scaled by 0.999 for PBEsol, which brings the pure host to that functional's own volume. There is no spin–orbit coupling, and no vibration or temperature. Neighbours are listed out to 2.40 Å, or to 1.22 times the nearest one's distance if that is more.", "known_errors": "No segregation energy has been checked against a measurement. Wider or longer cells moved ten guests' energies by 0.003 eV (3%) on average, and at most by 0.019. A search with about three times the starts, and harder shakes, changed one of 32 cases drawn at random by over 0.01 eV: an interstitial H, by 0.08. None of those guests had a lone pair.", "segregation_energy_on_the_site_nearest_the_fault's_middle_eV": {"r2SCAN": 0.121, "HSE06": 0.12, "PBEsol": 0.119}, "agreement": "The methods agree on the sign. They span 0.002, or 2% of their mean size.", "lowest_site_near_the_fault": {"height_ang": -4.91, "segregation_energy_eV": {"r2SCAN": 0.001, "HSE06": -0.009, "PBEsol": 0.008}}, "sites": [{"height_ang": 0.32, "segregation_energy_eV": {"r2SCAN": 0.121, "HSE06": 0.12, "PBEsol": 0.119}, "r2SCAN": {"without_the_guest": {"stacking": "cubic", "neighbours_ang": "3 O at 1.972, 1 O at 1.982", "bader_charge_e": 1.28}, "neighbours_ang": "4 O at 1.870", "move_off_the_site_ang": 0.01, "bader_charge_e": 1.9, "gap_on_a_mesh_that_misses_the_band_edges_eV": 1.58}}, {"height_ang": -2.3, "segregation_energy_eV": {"r2SCAN": 0.029, "HSE06": 0.021, "PBEsol": 0.032}, "r2SCAN": {"without_the_guest": {"stacking": "cubic", "neighbours_ang": "3 O at 1.972, 1 O at 1.982", "bader_charge_e": 1.29}, "neighbours_ang": "3 O at 1.868, 1 O at 1.874", "move_off_the_site_ang": 0.02, "bader_charge_e": 1.9, "gap_on_a_mesh_that_misses_the_band_edges_eV": 1.62}}, {"height_ang": 2.93, "segregation_energy_eV": {"r2SCAN": 0.179}, "r2SCAN": {"without_the_guest": {"stacking": "hexagonal", "neighbours_ang": "3 O at 1.972, 1 O at 1.977", "bader_charge_e": 1.28}, "neighbours_ang": "4 O at 1.868", "move_off_the_site_ang": 0.0, "bader_charge_e": 1.9, "gap_on_a_mesh_that_misses_the_band_edges_eV": 1.56}}, {"height_ang": -4.91, "segregation_energy_eV": {"r2SCAN": 0.001, "HSE06": -0.009, "PBEsol": 0.008}, "r2SCAN": {"without_the_guest": {"stacking": "hexagonal", "neighbours_ang": "3 O at 1.971, 1 O at 1.977", "bader_charge_e": 1.29}, "neighbours_ang": "4 O at 1.868", "move_off_the_site_ang": 0.01, "bader_charge_e": 1.91, "gap_on_a_mesh_that_misses_the_band_edges_eV": 1.68}}, {"height_ang": 10.75, "segregation_energy_eV": {"r2SCAN": 0.168}, "r2SCAN": {"without_the_guest": {"stacking": "hexagonal", "neighbours_ang": "3 O at 1.971, 1 O at 1.977", "bader_charge_e": 1.29}, "neighbours_ang": "4 O at 1.869", "move_off_the_site_ang": 0.01, "bader_charge_e": 1.91, "gap_on_a_mesh_that_misses_the_band_edges_eV": 1.62}}, {"height_ang": -12.73, "role": "the reference", "stands_at_eV": 0.0, "r2SCAN": {"without_the_guest": {"stacking": "hexagonal", "neighbours_ang": "3 O at 1.971, 1 O at 1.977", "bader_charge_e": 1.29}, "neighbours_ang": "4 O at 1.868", "move_off_the_site_ang": 0.01, "bader_charge_e": 1.91, "gap_on_a_mesh_that_misses_the_band_edges_eV": 1.66}}], "clean_fault_r2SCAN": {"energy_mJ_per_m2": 68.4, "expansion_along_the_normal_ang": 0.025, "volume_for_each_site_ang3": 11.82}, "perfect_crystal_r2SCAN": {"space_group": "P6_3mc (186)", "unstrained_cell_to_which_the_indices_refer": {"a_ang": 3.236, "b_ang": 3.236, "c_ang": 5.212, "alpha": 90.0, "beta": 90.0, "gamma": 120.0}, "bulk_modulus_at_fixed_shape_and_sites_GPa": 150, "unstrained_gap_eV": 1.26}, "structures_r2SCAN": {"about": "The atoms are those nearest the guest, in Å from it, with z along the fault's normal.", "cell_ang": [[9.707, -5.604, 0.0], [0.0, 11.208, 0.0], [-1.618, -0.934, 26.083]], "at_a_height_of_0.32_ang": ["Ga 0.000 0.000 0.000", "O -1.532 -0.884 -0.604", "O 0.000 1.768 -0.605", "O 1.531 -0.884 -0.605", "O 0.001 0.000 1.872", "Zn -1.638 0.946 2.625", "Zn 1.640 0.946 2.626", "Zn 0.001 -1.893 2.626", "Zn -0.002 1.867 -2.655", "Zn 1.615 -0.934 -2.655", "Zn -1.619 -0.934 -2.655", "Zn 1.637 2.814 0.003", "Zn 3.255 0.011 0.002", "Zn -1.618 -2.825 0.003", "Zn 1.618 -2.825 0.003", "Zn -1.637 2.814 0.002", "Zn -3.256 0.011 0.002"], "at_the_reference": ["Ga 0.000 0.000 0.000", "O 1.532 -0.885 -0.597", "O -1.533 -0.885 -0.597", "O 0.000 1.770 -0.597", "O 0.000 0.000 1.870", "O -0.001 0.000 -3.217", "Zn -1.638 -0.946 2.625", "Zn 1.638 -0.945 2.625", "Zn 0.000 1.891 2.625", "Zn -1.622 -0.936 -2.639", "Zn 1.621 -0.936 -2.640", "Zn 0.000 1.872 -2.640", "Zn 1.639 2.814 0.006", "Zn 3.256 0.012 0.006", "Zn -1.617 -2.826 0.006", "Zn 1.617 -2.826 0.006", "Zn -3.256 0.012 0.007", "Zn -1.639 2.814 0.007"]}, "run_times": ["r²SCAN relaxation of the perfect crystal, in the DFT code (4 atoms): 13 s on 8 vCPUs (AMD EPYC).", "r²SCAN relaxation of a fault, with single points of it and of the perfect crystal, in the DFT code, 2 runs (20 to 36 atoms): 61 to 100 s each on 16 vCPUs (AMD EPYC).", "a search of a guest's sites and forms on the learned potential PET-MAD (240 atoms): 181 s on 16 vCPUs (AMD EPYC).", "r²SCAN runs of the wide cell without a guest, in the DFT code, 2 runs (240 atoms): 87 to 207 s each on 16 vCPUs (AMD EPYC, Intel Xeon).", "r²SCAN relaxation and single point of a guest at one site, in the DFT code, 6 runs (240 atoms): 440 to 1,282 s each on 16 vCPUs (AMD EPYC, Intel Xeon).", "HSE06 single points on r²SCAN's structures, in the DFT code (240 atoms): 3,631 s on 32 vCPUs (AMD EPYC).", "PBEsol search for the perfect crystal's volume, in the DFT code (4 atoms): 4 s on 8 vCPUs (AMD EPYC).", "PBEsol single points on r²SCAN's structures, in the DFT code, 4 runs (240 atoms): 261 to 339 s each on 16 vCPUs (AMD EPYC 9755, Intel Xeon 6975P-C)."]}